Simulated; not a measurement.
{"step": "CH3C(O)NCH* + O* → CH3C(O)NC* + OH*", "face": "Rh(111)", "method": "r²SCAN+rVV10 single points in two plane-wave PAW programs, our DFT code and VASP 6.6.1 (at 600 eV, mostly on its GW or hard potentials, with real-space projectors and from a rough start in RPBE), on a saddle and the minima on its two sides, as rev-vdW-DF2 made them from a learned potential's path. They share the slab of 64 atoms, the k-mesh and the smearing. Both values are without spin, so that they can be compared. rev-vdW-DF2 found no moment at the saddle, though r²SCAN may have a lower, magnetic state. The minima needn't be the lowest states of the reactants and products, and a star marks what is adsorbed. This tests the programs, and says nothing of the functional's own error.", "bonded": {"before": "C to 2 Rh; N to 1 Rh; O to 1 Rh; O to 3 Rh", "top": "C to 3 Rh; N to 1 Rh; O to 1 Rh; O to 3 Rh", "after": "C to 3 Rh; O to 1 Rh; O to 3 Rh"}, "top_above_the_minimum_before_it_eV": {"our DFT code": 1.203, "VASP": 1.2, "difference": "0.003 eV, 0.2% of their mean size"}, "top_above_the_minimum_after_it_eV": {"our DFT code": 1.418, "VASP": 1.412, "difference": "0.006 eV, 0.4% of their mean size"}, "run_times": ["r²SCAN+rVV10 single point on a slab in our DFT code, with a search for lower electronic states, 3 runs (74 atoms): 165 to 483 s each on 16 vCPUs (AMD EPYC, Intel Xeon)."]}